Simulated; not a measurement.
{"property": "how strain changes a point defect's energies", "host": "β-Ga2O3", "formula": "Ga2O3", "defect": "Be on a site of Ga paired with F on a site of O", "symbol": "Be_Ga–F_O", "method": "Plane-wave PAW DFT, in a supercell of 170 sites with one k-point away from Γ, Gaussian smearing of 0.01 eV and no symmetry, at 0 K and without vibrations, dispersion or spin–orbit coupling. Each charge starts from its own lowest site, structure and spin, which a search of many sites, rebonded shapes and random moves had found in r²SCAN and HSE06, without strain and with an older build. HSE06 relaxed the atoms to 0.005 eV/Å without strain, and to 0.01 at each strain of the series. DD-r²SCAN and r²SCAN each moved the atoms again, without strain. Each method has its own lattice and elastic constants, and its cutoff's middle is 510 eV in HSE06, 570 eV in DD-r²SCAN and 570 eV in r²SCAN. DD-r²SCAN is a dielectric-dependent global hybrid on r²SCAN, whose 26.5% of exact exchange is the inverse of r²SCAN's optical permittivity. G₀W₀ gives only the slope of the host's gap, on r²SCAN's orbitals and lattice and among 4×2×2 k-points, and warned that its gap or screening isn't converged. Each relaxed cell was searched for lower electronic states, with an open shell's net spin held. A strained one starts from the unstrained structure and magnetic order, so another form may come lower under strain. Dipoles come from the stress less the perfect supercell's, averaged over the defect's own symmetry. Charged formation energies have Kumagai and Oba's correction, with r²SCAN's static permittivity and its slope in the strain. Their dipoles take the band edge's own slope, in place of the program's estimated offset.", "known_error": "Against measurements, and as a share of their mean size, HSE06 missed the volumes of 12 dopants in Si, Ge, GaAs and diamond by 20% on average, the pressure shifts of 16 levels in Si, Ge, GaAs and InP by 19%, and the traceless dipoles of 6 defects in Si and diamond by 26%, with every clear sign right. Most of those levels' shifts are largely the band's own. No other host was checked, and so no oxide or nitride.", "definitions": "Strain and stress are positive in tension. The conventional cell's a lies along x and its b in the plane of x and y, and tensors are listed as xx, yy, zz, yz, xz and xy. The elastic dipole is minus the formation energy's slope in the strain, with the atoms' chemical potentials fixed. The relaxation volume is that energy's slope in the pressure, where 1 Å³ is 6.24 meV/GPa. It's the crystal's change of volume at a fixed number of sites. An atom's listed neighbours are only its nearest, and may leave out bonds that are over about a tenth longer. A charged defect's values depend on where its electrons go, and have the Fermi level tied to the valence band's top unless they name the conduction band. Where a strain splits either edge, dipoles and slopes take its mean, while the series takes the highest valence state and the lowest conduction one. Under biaxial strain the crystal is a film on the named plane with a free face, and under uniaxial stress a bar along the named direction with free sides, both by linear elasticity. The values hold only for the printed form and its copies under the host's symmetry. Any form on an unlike site or along an unlike bond wasn't strained, though it can lie close in energy and have slopes of the other sign.", "notes": ["All the methods share a supercell and k-point that needn't have the host's symmetry. Where an unpaired electron has nearly equal orbitals to choose from, that can pick one or turn the dipole."], "host_crystal": {"space_group": "C2/m", "a_b_c_Å": {"HSE06": [12.279, 3.042, 5.808], "DD-r²SCAN": [12.163, 3.017, 5.77], "r²SCAN": [12.256, 3.04, 5.809]}, "β_in_HSE06_degrees": 103.8, "volume_per_atom_Å3": {"HSE06": 10.53, "DD-r²SCAN": 10.28, "r²SCAN": 10.51}, "bulk_modulus_GPa": {"HSE06": 181, "DD-r²SCAN": 197, "r²SCAN": 181}, "elastic_constants_in_HSE06_GPa": {"C11": 246, "C12": 127, "C13": 135, "C15": -19, "C22": 357, "C23": 81, "C25": 14, "C33": 358, "C35": 8, "C44": 52, "C46": 18, "C55": 76, "C66": 99}, "band_gap_eV": {"HSE06": 4.19, "DD-r²SCAN": 5.74, "r²SCAN": 3.02}, "gap_under_pressure_meV_per_GPa": {"HSE06": 46.3, "DD-r²SCAN": 44.7, "r²SCAN": 45.0, "G₀W₀": 53.8}, "dipole_to_add_per_unit_charge_for_the_conduction_band_in_HSE06_eV": [8.4, 7.8, 9.0, 0.0, -0.6, 0.0]}, "states": [{"charge": 1, "net_spin_μB": 1, "structure_in_HSE06": {"point_group_within_0.04_Å": "1", "in_words": "One Be has 3 O at 1.59 to 1.74 Å and 1 F at 1.72 Å, and lies 0.23 Å from a site of Ga, which in the perfect crystal has 4 neighbours at a mean 1.84 Å. One F has 1 Be at 1.72 Å, and lies 0.32 Å from a site of O, which in the perfect crystal has 3 neighbours at a mean 1.91 Å. The largest moments, in μB, are 0.72 on O.", "nearest_atoms_Å": ["Be 0.19 0.07 0.83", "F -0.18 -0.07 -0.84", "O 1.12 1.35 0.94", "O -1.06 -0.01 1.88", "O 1.09 -1.41 1.04"]}, "Bader_charges_and_volumes_in_HSE06": "Be +1.76 e and 1.5 Å³; F -0.87 e and 13.2 Å³; the perfect host's Ga +2.01 e and 7.7 Å³; the perfect host's O -1.34 e and 12.4 Å³", "elastic_dipole_eV": {"HSE06": [-3.6, -5.0, -8.1, -0.1, 1.9, -0.6], "DD-r²SCAN": [-4.2, -5.1, -7.7, 0.0, 2.2, -0.7], "r²SCAN": [-5.3, -6.3, -8.3, -0.1, 2.0, -0.4]}, "relaxation_volume_Å3": {"HSE06": -4.6, "DD-r²SCAN": -4.3, "r²SCAN": -5.6}, "relaxation_volume_with_the_Fermi_level_at_the_conduction_band_Å3": {"HSE06": 2.8, "DD-r²SCAN": 2.8, "r²SCAN": 1.6}, "slopes_of_the_formation_energy": {"meV_per_%_of_biaxial_strain": {"(0 0 1)": {"HSE06": 35, "DD-r²SCAN": 41, "r²SCAN": 60}}, "meV_per_%_of_strain_under_uniaxial_stress": {"[1 0 0]": {"HSE06": -10, "DD-r²SCAN": -5, "r²SCAN": 0}}}}, {"charge": 0, "net_spin_μB": 0, "structure_in_HSE06": {"point_group_within_0.1_Å": "m", "in_words": "One Be has 3 O at 1.57 to 1.61 Å, and lies 0.50 Å from a site of Ga, which in the perfect crystal has 4 neighbours at a mean 1.84 Å. One F has 2 Ga at 2.01 Å and 1 Be at 2.35 Å, and lies on a site of O, which in the perfect crystal has 3 neighbours at a mean 1.91 Å.", "nearest_atoms_Å": ["Be 0.30 0.00 1.14", "F -0.29 0.00 -1.14", "O 1.08 -1.35 0.98", "O 1.08 1.35 0.98", "O -1.08 0.00 1.96", "Ga 0.06 -1.57 -2.34", "Ga 0.06 1.57 -2.35"]}, "Bader_charges_and_volumes_in_HSE06": "Be +1.76 e and 1.6 Å³; F -0.81 e and 12.9 Å³", "elastic_dipole_eV": {"HSE06": [-7.6, -10.4, -1.0, 0.0, 1.1, 0.0], "DD-r²SCAN": [-8.1, -10.7, -1.7, 0.0, 1.2, 0.0], "r²SCAN": [-7.7, -10.1, -1.9, 0.0, 1.1, 0.0]}, "relaxation_volume_Å3": {"HSE06": -5.9, "DD-r²SCAN": -5.8, "r²SCAN": -6.0}, "slopes_of_the_formation_energy": {"meV_per_%_of_biaxial_strain": {"(0 0 1)": {"HSE06": 173, "DD-r²SCAN": 176, "r²SCAN": 164}}, "meV_per_%_of_strain_under_uniaxial_stress": {"[1 0 0]": {"HSE06": 38, "DD-r²SCAN": 41, "r²SCAN": 38}}}}], "levels": [{"transition": "(+1/0)", "notes": ["In r²SCAN it lies outside the gap."], "above_the_valence_band_eV": {"HSE06": 0.48, "DD-r²SCAN": 1.18, "r²SCAN": -0.19}, "growth_of_its_distance_from_the_valence_band_meV_per_GPa": {"HSE06": -8, "DD-r²SCAN": -9, "r²SCAN": -3}, "growth_of_its_distance_from_the_conduction_band_meV_per_GPa": {"HSE06": 54, "DD-r²SCAN": 54, "r²SCAN": 48}}], "agreement_of_the_methods": "Each of the defect's volumes and slopes has 3 methods. Of the 9 that aren't close to zero, they differ on the sign of 1 (the uniaxial slope for the charge +1 on [1 0 0]), and their range is a median 23% of the largest size. They agree on the order of the charges' volumes.", "series_in_HSE06": {"hydrostatic_pressure": {"volume_change_%": [-1.5, 0.0, 1.5], "pressure_GPa": [2.8, 0.0, -2.63], "band_gap_eV": [4.316, 4.19, 4.065], "charge_+1": {"change_in_formation_energy_meV": [-81, 0, 73], "the_same_at_the_conduction_band_meV": [45, 0, -52], "mean_distance_from_Be_to_its_3_nearest_O_Å": [1.643, 1.653, 1.664], "mean_distance_from_F_to_its_1_nearest_Be_Å": [1.717, 1.715, 1.706]}, "charge_0": {"change_in_formation_energy_meV": [-104, 0, 95], "mean_distance_from_Be_to_its_3_nearest_O_Å": [1.58, 1.585, 1.591], "mean_distance_from_F_to_its_2_nearest_Ga_Å": [2.01, 2.008, 2.006]}, "(+1/0)_above_the_valence_band_eV": [0.461, 0.484, 0.506]}, "biaxial_strain_on_(0 0 1)": {"strain_%": [-2.0, -1.0, 0.0, 1.0, 2.0], "stress_GPa": [-7.17, -3.62, 0.0, 3.62, 7.17], "volume_change_per_unit_strain": 1.39, "band_gap_eV": [4.386, 4.293, 4.19, 4.038, 3.861], "rise_of_the_valence_top_beyond_its_mean_slope_meV": [-2, -1, 0, 41, 98], "charge_+1": {"change_in_formation_energy_meV": [-96, -41, 0, 68, 139], "the_same_at_the_conduction_band_meV": [100, 62, 0, -84, -190], "mean_distance_from_Be_to_its_3_nearest_O_Å": [1.623, 1.638, 1.653, 1.67, 1.686], "mean_distance_from_F_to_its_1_nearest_Be_Å": [1.76, 1.737, 1.715, 1.692, 1.673]}, "charge_0": {"change_in_formation_energy_meV": [-354, -176, 0, 169, 327], "mean_distance_from_Be_to_its_3_nearest_O_Å": [1.559, 1.572, 1.585, 1.6, 1.617], "mean_distance_from_F_to_its_2_nearest_Ga_Å": [1.987, 1.996, 2.008, 2.024, 2.047]}, "(+1/0)_above_the_valence_band_eV": [0.226, 0.349, 0.484, 0.585, 0.672]}, "uniaxial_stress_along_[1 0 0]": {"strain_%": [-1.0, 0.0, 1.0], "stress_GPa": [-1.6, 0.0, 1.59], "volume_change_per_unit_strain": 0.39, "band_gap_eV": [4.221, 4.19, 4.157], "charge_+1": {"change_in_formation_energy_meV": [7, 0, -10], "the_same_at_the_conduction_band_meV": [38, 0, -43], "mean_distance_from_Be_to_its_3_nearest_O_Å": [1.653, 1.653, 1.653], "mean_distance_from_F_to_its_1_nearest_Be_Å": [1.704, 1.715, 1.725]}, "charge_0": {"change_in_formation_energy_meV": [-39, 0, 38], "mean_distance_from_Be_to_its_3_nearest_O_Å": [1.582, 1.585, 1.588], "mean_distance_from_F_to_its_2_nearest_Ga_Å": [2.012, 2.008, 2.005]}, "(+1/0)_above_the_valence_band_eV": [0.438, 0.484, 0.531]}}, "run_times": ["HSE06 relaxation and search for lower states of the perfect supercell, in the DFT code (170 atoms): 29 s on one H200.", "HSE06 relaxation and search for lower states, in the DFT code, 2 runs (170 atoms): 32 to 39 s each on one H100.", "HSE06 relaxations and searches for lower states under strain of the perfect supercell, in the DFT code, 2 runs (170 atoms): 53 to 57 s each on one H200.", "HSE06 relaxations and searches for lower states under strain of the perfect supercell, in the DFT code (170 atoms): 91 s on one H100.", "HSE06 relaxations and searches for lower states under strain, in the DFT code, 2 runs (170 atoms): 190 to 252 s each on one H100.", "DD-r²SCAN relaxation and search for lower states of the perfect supercell, in the DFT code (170 atoms): 42 s on one H200.", "DD-r²SCAN relaxation and search for lower states, in the DFT code, 2 runs (170 atoms): 50 to 54 s each on one H100.", "r²SCAN relaxation and search for lower states of the perfect supercell, in the DFT code (170 atoms): 139 s on 8 vCPUs (AMD EPYC).", "r²SCAN relaxation and search for lower states, in the DFT code, 2 runs (170 atoms): 284 to 560 s each on 8 vCPUs (AMD EPYC 9755)."]}